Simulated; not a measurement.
{"series": "Selective deposition: RuO₄ [ruthenium tetroxide] on a layer of Et₂S [diethyl sulfide] on each surface", "what_changes": "the surface", "about": "These values are gathered from the members' own records, and the series may have further members that aren't given here. A pair of members is compared in the methods that have both. The methods disagree on it if two put it in opposite orders, each by more than any stated margin, and it's otherwise too close to tell if one is within that margin. Signs are counted likewise. A percentage is null where the mean size is within the margin. Agreement between methods doesn't show that they're right.", "quantities": [{"quantity": "the whole precursor's adsorption energy on the full layer, in eV", "methods_and_checks": ["Plane-wave PAW DFT on slabs in the DFT code. Learned potentials proposed the structures, r²SCAN+rVV10 converged them, and any other method is a single point on those. Energies have no zero-point terms. Each member has the fastest of its searched reactions, by transition-state theory at 250 °C and 10 Pa, so the sort can change along the series. A product can fall back until its by-product leaves, or until a further step uses it up, which is assumed to take a second. An H atom that splits off an arriving molecule on a metal is assumed not to return. The layer is one packing in a small periodic cell, on an ideal slab, and a missing molecule repeats in every cell. A real layer has a range of gaps, and boundaries and dirt, and can spread aside to make room. A co-reactant can also change it, as by hydrolysing a silane's remaining ligands. So these numbers don't say whether a real film grows. No barrier in a layer has been checked against a measurement. Forty cases on layers were searched again, from another seed and with twice the effort. In r²SCAN+rVV10, 76 bound states moved by 0.06 eV on average (5% of the binding), and three were lower by 0.2 to 0.9 eV. 126 reactions' tops moved by 0.15 eV (13% of their mean distance from the gas's level): 12 were lower by 0.2 to 1.3 eV, and 14 higher by 0.2 to 1.0. So the fastest rate at 250 °C moved over a hundredfold on 17 of 75 faces. Both searches share their potentials and their rules for sites, and can miss the same path. These are calculated steps on ideal slabs, and no forecast of whether or where a film grows, even where the methods agree. A rule that we built on such steps called 22 of 50 published cases of selective deposition rightly (44%), where always saying “no selectivity” gets 25."], "members": [{"member": "bare Cu(111)", "r²SCAN+rVV10": -3.73, "rev-vdW-DF2": -2.65, "optB88-vdW": -2.75}, {"member": "bare TiN(100)", "r²SCAN+rVV10": -5.56, "rev-vdW-DF2": -4.5, "optB88-vdW": -4.93}], "agreement": {"margin": 0.1, "all methods": {"on_each_member's_sign": {"agree": 2, "disagree": 0}, "on_each_pair's_order": {"agree": 1, "disagree": 0}}, "rev-vdW-DF2 against r²SCAN+rVV10": {"on_each_member's_sign": {"agree": 2, "disagree": 0}, "on_each_pair's_order": {"agree": 1, "disagree": 0}, "mean_difference": 1.07, "mean_absolute_difference_as_percent_of_the_mean_size": 23.0, "mean_absolute_difference_in_changes_between_members_as_percent_of_their_mean_size": 1.1}, "optB88-vdW against r²SCAN+rVV10": {"on_each_member's_sign": {"agree": 2, "disagree": 0}, "on_each_pair's_order": {"agree": 1, "disagree": 0}, "mean_difference": 0.805, "mean_absolute_difference_as_percent_of_the_mean_size": 17.3, "mean_absolute_difference_in_changes_between_members_as_percent_of_their_mean_size": 19.1}}}, {"quantity": "the energy of the fastest reaction's top on the full layer, from the reactants, in eV", "methods_and_checks": ["Plane-wave PAW DFT on slabs in the DFT code. Learned potentials proposed the structures, r²SCAN+rVV10 converged them, and any other method is a single point on those. Energies have no zero-point terms. Each member has the fastest of its searched reactions, by transition-state theory at 250 °C and 10 Pa, so the sort can change along the series. A product can fall back until its by-product leaves, or until a further step uses it up, which is assumed to take a second. An H atom that splits off an arriving molecule on a metal is assumed not to return. The layer is one packing in a small periodic cell, on an ideal slab, and a missing molecule repeats in every cell. A real layer has a range of gaps, and boundaries and dirt, and can spread aside to make room. A co-reactant can also change it, as by hydrolysing a silane's remaining ligands. So these numbers don't say whether a real film grows. No barrier in a layer has been checked against a measurement. Forty cases on layers were searched again, from another seed and with twice the effort. In r²SCAN+rVV10, 76 bound states moved by 0.06 eV on average (5% of the binding), and three were lower by 0.2 to 0.9 eV. 126 reactions' tops moved by 0.15 eV (13% of their mean distance from the gas's level): 12 were lower by 0.2 to 1.3 eV, and 14 higher by 0.2 to 1.0. So the fastest rate at 250 °C moved over a hundredfold on 17 of 75 faces. Both searches share their potentials and their rules for sites, and can miss the same path. These are calculated steps on ideal slabs, and no forecast of whether or where a film grows, even where the methods agree. A rule that we built on such steps called 22 of 50 published cases of selective deposition rightly (44%), where always saying “no selectivity” gets 25."], "members": [{"member": "bare Cu(111)", "note": "RuO₄ → RuO₃* + O*. Its top is a constrained structure, and no saddle. Somewhere on its path inhibitors have moved across the face, with no barrier calculated for that.", "r²SCAN+rVV10": -3.14, "rev-vdW-DF2": -1.97, "optB88-vdW": -2.04}, {"member": "bare Ru(0001)", "note": "No further reaction was searched, since in the learned potential the precursor reacts freely with the face itself. The products of scission of its Ru–O bond didn't keep their bonds as DFT relaxed them."}, {"member": "bare TiN(100)", "note": "RuO₄ → RuO₃* + O*. Somewhere on its path other bonds changed too, or an inhibitor was pushed up.", "r²SCAN+rVV10": -5.41, "rev-vdW-DF2": -4.42, "optB88-vdW": -4.86}], "agreement": {"margin": 0.1, "all methods": {"on_each_member's_sign": {"agree": 2, "disagree": 0}, "on_each_pair's_order": {"agree": 1, "disagree": 0}}, "rev-vdW-DF2 against r²SCAN+rVV10": {"on_each_member's_sign": {"agree": 2, "disagree": 0}, "on_each_pair's_order": {"agree": 1, "disagree": 0}, "mean_difference": 1.08, "mean_absolute_difference_as_percent_of_the_mean_size": 25.3, "mean_absolute_difference_in_changes_between_members_as_percent_of_their_mean_size": 7.9}, "optB88-vdW against r²SCAN+rVV10": {"on_each_member's_sign": {"agree": 2, "disagree": 0}, "on_each_pair's_order": {"agree": 1, "disagree": 0}, "mean_difference": 0.825, "mean_absolute_difference_as_percent_of_the_mean_size": 19.3, "mean_absolute_difference_in_changes_between_members_as_percent_of_their_mean_size": 24.2}}}, {"quantity": "the whole precursor's adsorption energy on the layer with one molecule missing, in eV", "methods_and_checks": ["Plane-wave PAW DFT on slabs in the DFT code. Learned potentials proposed the structures, r²SCAN+rVV10 converged them, and any other method is a single point on those. Energies have no zero-point terms. Each member has the fastest of its searched reactions, by transition-state theory at 250 °C and 10 Pa, so the sort can change along the series. A product can fall back until its by-product leaves, or until a further step uses it up, which is assumed to take a second. An H atom that splits off an arriving molecule on a metal is assumed not to return. The layer is one packing in a small periodic cell, on an ideal slab, and a missing molecule repeats in every cell. A real layer has a range of gaps, and boundaries and dirt, and can spread aside to make room. A co-reactant can also change it, as by hydrolysing a silane's remaining ligands. So these numbers don't say whether a real film grows. No barrier in a layer has been checked against a measurement. Forty cases on layers were searched again, from another seed and with twice the effort. In r²SCAN+rVV10, 76 bound states moved by 0.06 eV on average (5% of the binding), and three were lower by 0.2 to 0.9 eV. 126 reactions' tops moved by 0.15 eV (13% of their mean distance from the gas's level): 12 were lower by 0.2 to 1.3 eV, and 14 higher by 0.2 to 1.0. So the fastest rate at 250 °C moved over a hundredfold on 17 of 75 faces. Both searches share their potentials and their rules for sites, and can miss the same path. These are calculated steps on ideal slabs, and no forecast of whether or where a film grows, even where the methods agree. A rule that we built on such steps called 22 of 50 published cases of selective deposition rightly (44%), where always saying “no selectivity” gets 25."], "members": [{"member": "bare Cu(111)", "r²SCAN+rVV10": -4.0, "rev-vdW-DF2": -2.95, "optB88-vdW": -3.11}, {"member": "bare Ru(0001)", "r²SCAN+rVV10": -4.64, "rev-vdW-DF2": -4.07, "optB88-vdW": -4.24}, {"member": "bare TiN(100)", "note": "No sound bound state of the whole precursor was found, but a pose reacted as DFT relaxed it."}], "agreement": {"margin": 0.1, "all methods": {"on_each_member's_sign": {"agree": 2, "disagree": 0}, "on_each_pair's_order": {"agree": 1, "disagree": 0}}, "rev-vdW-DF2 against r²SCAN+rVV10": {"on_each_member's_sign": {"agree": 2, "disagree": 0}, "on_each_pair's_order": {"agree": 1, "disagree": 0}, "mean_difference": 0.81, "mean_absolute_difference_as_percent_of_the_mean_size": 18.7, "mean_absolute_difference_in_changes_between_members_as_percent_of_their_mean_size": 75.0}, "optB88-vdW against r²SCAN+rVV10": {"on_each_member's_sign": {"agree": 2, "disagree": 0}, "on_each_pair's_order": {"agree": 1, "disagree": 0}, "mean_difference": 0.645, "mean_absolute_difference_as_percent_of_the_mean_size": 14.9, "mean_absolute_difference_in_changes_between_members_as_percent_of_their_mean_size": 76.6}}}]}